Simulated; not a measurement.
{"material": "Fm-3m Ir₂P(100) on P6₃/mmc WS₂(0001)", "family": "metals on semiconductors and insulators", "design": {"substrate": "WS2", "film": "Ir2P", "fit": 1}, "method": "One abrupt interface between two stoichiometric slabs in vacuum, at 0 K, with the film strained to the substrate. Indices are on the axes of each space group's standard setting. Each crystal was relaxed beforehand in r²SCAN+rVV10 in VASP. The learned potential PET-MAD ranked its faces and endings, and with D3 chose the arrangement, and but for magnetic metals and some other magnets set the film's thinning and inner displacements and each slab's far face, which DFT holds as they are. r²SCAN+rVV10 in our DFT code (PAW, 480 eV, dipole correction) relaxed up to 6 Å on each side of the interface, and the same atoms of each slab alone, for up to three pairs of endings. The values are those of the pair with the highest work of separation less the cost of its two cuts, which is the potential's less what the bare slabs gain in DFT. Band edges are those of the unstrained bulk crystals in HSE06, plus any spin–orbit shift from r²SCAN in VASP, lined up by the atoms' potentials in each slab's middle, and followed to the interface along any field there.", "check_against_measurements": {"summary": "The barriers were compared with published measurements on 249 pairs, whatever face was measured and with a pair's two barriers related by its measured gap, and were 0.45 eV off for electrons and 0.53 for holes (root mean square), with the largest misses on wide gaps. Their differences between two substrates under one metal beat predicting none, though for electrons only narrowly without the gaps of over 5 eV, but those between two metals on one substrate didn't: they were 0.44 eV off against 0.38, though 70% of those measured at 0.2 eV or more had the right sign. The works were compared with those of 62 pairs, mostly from liquid drops on ceramics or glass and then raised by 28% (the median by which the solid metals' calculated surface energies exceed their liquids' measured surface tensions), and were 0.76 J/m² too high on average, most of all on nitrides, SiC and diamond, and their differences were worse than predicting none (1.04 against 0.54 J/m²). The dipole is unchecked. Where two metals' barriers were calculated to differ by 0.65 eV or more, the measured difference was typically a third of that, so a ranking of metals is the calculation's, and may not hold in real contacts. The 25 electron barriers that were calculated at 0.6 eV or less, with 1.5 eV or more for holes, were 0.5 eV too low on average. About a fifth of the library was added after this comparison: most of its magnets, ordered alloys and semimetals, every crystal of over 24 atoms, and those with Pr, Nd or a noble gas. Eleven electron barriers with those metals, seven of them Cr's, were then 0.77 eV off, or 0.43 without Cr on BN, which was 2.2 eV too low. Three more were stopped unfinished.", "properties": {"electron barrier": {"bar": "missed, with an error in a change of substrate of 0.63 eV, against a bar of 0.40 and 1.31 for predicting no change", "least_change_taken_as_resolved": "0.65 eV"}, "hole barrier": {"bar": "missed, with an error in a change of substrate of 0.80 eV, against a bar of 0.40 and 1.71 for predicting no change", "least_change_taken_as_resolved": "0.8 eV"}}, "failed": {"a barrier's change between two metals on one substrate": "an error of 0.44 eV, against a bar of 0.40 and 0.38 for predicting no change", "work of separation": "an error in a change of 1.04 J/m², against a bar of 0.45 and 0.54 for predicting no change"}}, "known_limit": "Against measurements of liquid metals on crystals with a gap, this method's works of separation did worse than predicting no change. They are those of ideal, clean faces, and can be many times the measured ones, above all on diamond, SiC and nitrides.", "warnings": ["Nothing tests how far the two crystals would react in time, or whether this interface could be grown. Other faces, endings or oxygen contents can give very different values."], "caution": "Some of these results are doubtful; see the notes after them.", "substrate": {"formula": "WS2", "space_group": "P6_3/mmc", "lattice_lengths_A": [3.167, 3.167, 12.419], "face": "(0001)", "cells_in_the_ending": 1, "outer_planes_before_relaxing": "S, W at 1.6 Å", "on_the_relaxed_bare_face": "each element's outermost atom lies at a depth of 0.0 Å for S and 1.6 Å for W", "hse06_gap_eV": 1.5, "r2scan_rvv10_gap_without_spin_orbit_coupling_eV": 1.11, "spin_orbit_coupling_included": true, "bare_ionisation_energy_eV": 5.46, "bare_electron_affinity_eV": 3.95}, "film": {"formula": "Ir2P", "space_group": "Fm-3m", "lattice_lengths_A": [5.531, 5.531, 5.531], "face": "(100)", "cells_in_the_ending": 1, "outer_planes_before_relaxing": "Ir₂, P at 1.4 Å, Ir₂ at 2.8 Å", "on_the_relaxed_bare_face": "each element's outermost atom lies at a depth of 0.0 Å for Ir and 1.4 Å for P", "note": "The lattice lengths are the unstrained crystal's, and the bare levels the strained film's.", "bare_work_function_eV": 5.38}, "fit": "3 cells of Ir₂P(100) on 5 of WS₂(0001), with [001] along [1-100], in 43.4 Å² and 105 atoms; the film is strained by −0.8% and −4.6% in the plane and +1.0% along its normal", "values": {"electron_barrier_eV": 0.5, "hole_barrier_eV": 1.01, "work_of_separation_J_per_m2": 1.75, "shortest_distance_across_A": 2.25, "interface_dipole_eV": 0.93}, "standard_errors": {}, "definitions": {"electron_barrier_eV": "The substrate's conduction edge less the Fermi level.", "hole_barrier_eV": "The Fermi level less the substrate's valence edge.", "work_of_separation_J_per_m2": "The energy to part the interface into two relaxed slabs, with the film still strained.", "shortest_distance_across_A": "The shortest distance between an atom of the substrate and one of the film.", "interface_dipole_eV": "How far joining raises the film's levels against the substrate's, from where a common vacuum level puts them."}, "search": ["the learned potential PET-MAD, with D3's dispersion, relaxed 32 placings of 2 pairs of endings, and has a work of separation of 1.90 J/m² for this one", "WS₂ ends, before relaxing and in one cell of its face, in S, W at 1.6 Å", "Ir₂P ends, before relaxing and in one cell of its face, in Ir₂, P at 1.4 Å, Ir₂ at 2.8 Å"], "other_endings": [], "bonding": "shortest distance across 2.25 Å (Ir–S, the film's atom first); contacts within 1.17 times their covalent radii and 0.7 Å of both atoms' shortest: Ir–S 11.5 per nm² at 2.25–2.39 Å", "structure": {"cell_A": [[0.0, 5.486, 0.0], [-7.919, -2.743, 0.0], [0.0, 0.0, 50.4]], "symbols": "S W S S W S S W S S W S S W S S W S S W S S W S S W S S W S S W S S W S S W S S W S S W S S W S S W S S W S S W S S W S P Ir Ir P Ir Ir P Ir Ir P Ir Ir P Ir Ir P Ir Ir P Ir Ir P Ir Ir P Ir Ir P Ir Ir P Ir Ir P Ir Ir P Ir Ir P Ir Ir P Ir Ir", "substrate_atoms": 60, "positions_from_the_learned_potential_A": [[-4.75, 0.91, 7.0], [-6.34, 1.83, 8.56], [-4.75, 0.91, 10.12], [-6.33, 1.83, 13.17], [-4.75, 0.91, 14.74], [-6.33, 1.83, 16.3], [-4.75, 0.91, 19.38], [-6.33, 1.83, 20.94], [-4.75, 0.91, 22.51], [-6.33, 1.83, 25.59], [-4.75, 0.93, 27.18], [-6.41, 1.87, 28.72], [-1.58, 0.91, 7.0], [-3.17, 1.83, 8.56], [-1.58, 0.91, 10.12], [-3.17, 1.83, 13.17], [-1.58, 0.91, 14.74], [-3.17, 1.83, 16.3], [-1.58, 0.91, 19.38], [-3.17, 1.83, 20.94], [-1.58, 0.91, 22.51], [-3.18, 1.82, 25.59], [-1.57, 0.92, 27.14], [-3.12, 1.83, 28.73], [-3.17, 3.66, 7.0], [-4.75, -0.92, 8.56], [-3.17, 3.66, 10.12], [-4.75, -0.91, 13.17], [-3.17, 3.66, 14.74], [-4.75, -0.91, 16.3], [-3.17, 3.66, 19.38], [-4.75, -0.91, 20.94], [-3.17, 3.66, 22.51], [-4.75, -0.89, 25.6], [-3.18, 3.65, 27.14], [-4.75, -0.91, 28.71], [-6.33, -1.83, 7.0], [-0.0, 1.83, 8.56], [-6.33, -1.83, 10.12], [-0.0, 1.83, 13.17], [-6.33, -1.83, 14.74], [-0.0, 1.83, 16.3], [-6.33, -1.83, 19.38], [-0.0, 1.83, 20.94], [-6.33, -1.83, 22.51], [-7.92, -0.91, 25.57], [-6.33, -1.82, 27.14], [-7.88, -0.88, 28.69], [-7.92, 0.91, 7.0], [-1.58, 4.57, 8.56], [-7.92, 0.91, 10.12], [-1.58, 4.57, 13.17], [-0.0, 3.66, 14.74], [-1.58, 4.57, 16.3], [-0.0, 3.66, 19.38], [-1.58, 4.57, 20.94], [-0.0, 3.66, 22.51], [-1.6, 4.58, 25.57], [-0.02, 3.67, 27.13], [-1.62, 4.57, 28.69], [-3.43, 3.25, 43.4], [-4.75, -0.86, 42.08], [-2.11, 4.62, 42.08], [-0.79, 3.25, 40.7], [-2.11, 4.63, 39.28], [-2.11, 1.88, 39.28], [-3.43, 3.26, 37.91], [-2.11, 1.88, 36.51], [-2.11, 4.63, 36.51], [-0.79, 3.26, 35.11], [-2.1, 4.62, 33.72], [-4.75, -0.86, 33.73], [-3.4, 3.28, 32.34], [-2.23, 1.73, 30.96], [-2.0, 4.48, 30.96], [-0.79, 0.51, 43.4], [-2.11, 1.88, 42.08], [-7.39, -0.86, 42.08], [-6.07, 3.25, 40.7], [-7.39, -0.86, 39.28], [-7.39, 1.88, 39.28], [-0.79, 0.51, 37.91], [-7.39, 1.88, 36.51], [-7.39, -0.86, 36.51], [-6.07, 3.27, 35.12], [-7.4, -0.86, 33.72], [-2.11, 1.87, 33.72], [-0.78, 0.51, 32.29], [-7.27, 2.03, 30.95], [-7.49, -0.73, 30.95], [-6.07, 0.51, 43.4], [-7.39, 1.88, 42.08], [-4.75, 1.88, 42.08], [-3.43, 0.51, 40.7], [-4.75, 1.88, 39.28], [-4.75, -0.86, 39.28], [-6.07, 0.51, 37.91], [-4.75, -0.86, 36.51], [-4.75, 1.88, 36.51], [-3.43, 0.51, 35.12], [-4.75, 1.88, 33.78], [-7.39, 1.89, 33.72], [-6.09, 0.49, 32.33], [-4.75, -0.87, 30.98], [-4.75, 1.89, 31.13]], "relaxed_positions_A": [[-4.75, 0.91, 7.0], [-6.34, 1.83, 8.56], [-4.75, 0.91, 10.12], [-6.33, 1.83, 13.17], [-4.75, 0.91, 14.74], [-6.33, 1.83, 16.3], [-4.75, 0.91, 19.38], [-6.33, 1.83, 20.94], [-4.75, 0.91, 22.51], [-6.31, 1.85, 25.6], [-4.75, 0.94, 27.21], [-6.42, 1.9, 28.75], [-1.58, 0.91, 7.0], [-3.17, 1.83, 8.56], [-1.58, 0.91, 10.12], [-3.17, 1.83, 13.17], [-1.58, 0.91, 14.74], [-3.17, 1.83, 16.3], [-1.58, 0.91, 19.38], [-3.17, 1.83, 20.94], [-1.58, 0.91, 22.51], [-3.17, 1.82, 25.62], [-1.57, 0.93, 27.16], [-3.1, 1.82, 28.76], [-3.17, 3.66, 7.0], [-4.75, -0.92, 8.56], [-3.17, 3.66, 10.12], [-4.75, -0.91, 13.17], [-3.17, 3.66, 14.74], [-4.75, -0.91, 16.3], [-3.17, 3.66, 19.38], [-4.75, -0.91, 20.94], [-3.17, 3.66, 22.51], [-4.74, -0.87, 25.62], [-3.17, 3.65, 27.16], [-4.75, -0.91, 28.75], [-6.33, -1.83, 7.0], [-0.0, 1.83, 8.56], [-6.33, -1.83, 10.12], [0.0, 1.83, 13.17], [-6.33, -1.83, 14.74], [0.0, 1.83, 16.3], [-6.33, -1.83, 19.38], [0.0, 1.83, 20.94], [-6.33, -1.83, 22.51], [-7.92, -0.9, 25.59], [-6.33, -1.8, 27.15], [-7.87, -0.84, 28.72], [-7.92, 0.91, 7.0], [-1.58, 4.57, 8.56], [-7.92, 0.91, 10.12], [-1.58, 4.57, 13.17], [0.0, 3.66, 14.74], [-1.58, 4.57, 16.3], [0.0, 3.66, 19.38], [-1.58, 4.57, 20.94], [0.0, 3.66, 22.51], [-1.6, 4.59, 25.59], [-0.01, 3.68, 27.13], [-1.61, 4.55, 28.72], [-3.44, 3.23, 43.48], [-4.76, -0.89, 42.16], [-2.12, 4.6, 42.16], [-0.8, 3.23, 40.78], [-2.12, 4.6, 39.36], [-2.12, 1.86, 39.36], [-3.44, 3.23, 37.98], [-2.12, 1.86, 36.59], [-2.12, 4.6, 36.59], [-0.8, 3.23, 35.18], [-2.1, 4.6, 33.78], [-4.76, -0.89, 33.79], [-3.41, 3.25, 32.38], [-2.26, 1.6, 30.98], [-1.92, 4.37, 30.99], [-0.8, 0.48, 43.48], [-2.12, 1.86, 42.16], [-7.4, -0.89, 42.16], [-6.08, 3.23, 40.78], [-7.4, -0.89, 39.36], [-7.4, 1.86, 39.36], [-0.8, 0.49, 37.98], [-7.4, 1.86, 36.59], [-7.4, -0.88, 36.59], [-6.08, 3.24, 35.19], [-7.41, -0.87, 33.78], [-2.13, 1.85, 33.78], [-0.8, 0.5, 32.39], [-7.24, 2.2, 30.97], [-7.58, -0.6, 30.98], [-6.08, 0.48, 43.48], [-7.4, 1.86, 42.16], [-4.76, 1.86, 42.16], [-3.44, 0.49, 40.78], [-4.76, 1.86, 39.36], [-4.76, -0.89, 39.36], [-6.08, 0.49, 37.98], [-4.76, -0.88, 36.59], [-4.76, 1.86, 36.59], [-3.44, 0.48, 35.19], [-4.76, 1.86, 33.86], [-7.38, 1.87, 33.78], [-6.09, 0.45, 32.41], [-4.77, -0.92, 31.0], [-4.76, 1.83, 31.23]], "largest_force_eV_per_A": 0.052}, "notes_on_the_results": {"warnings": ["Alone, the slab of Ir₂P has rearranged, moving an atom of Ir by 1.4 Å. Its bare levels are that slab's, and the work is measured against it."]}, "run_times": ["structure search with the learned potential PET-MAD and D3 (105 atoms): 162 s on 16 vCPUs (AMD EPYC).", "r²SCAN+rVV10 potentials and edges of a bulk crystal in our DFT code (6 atoms): 7 s on 16 vCPUs (AMD EPYC).", "HSE06 band edges of a bulk crystal in our DFT code (6 atoms): 10 s on 16 vCPUs (AMD EPYC).", "r²SCAN+rVV10 relaxation of a slab in our DFT code, 3 runs (45 to 105 atoms): 43 to 670 s each on 16 vCPUs (Intel Xeon).", "r²SCAN+rVV10 single point of a slab in our DFT code, 3 runs (45 to 105 atoms): 94 to 211 s each on 16 vCPUs (Intel Xeon)."]}